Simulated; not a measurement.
{"property": "how strain changes a point defect's energies", "host": "bixbyite In2O3", "formula": "In2O3", "defect": "N on a site of O", "symbol": "N_O", "method": "Plane-wave PAW DFT, in a supercell of 160 sites with one k-point away from Γ, Gaussian smearing of 0.01 eV and no symmetry, at 0 K and without vibrations, dispersion or spin–orbit coupling. Each charge starts from its own lowest site, structure and spin, which a search of many sites, rebonded shapes and random moves had found in r²SCAN and HSE06, without strain and with an older build. HSE06 relaxed the atoms to 0.005 eV/Å without strain, and to 0.01 at each strain of the series. DD-r²SCAN and r²SCAN each moved the atoms again, without strain. Each method has its own lattice and elastic constants, and its cutoff's middle is 510 eV in HSE06, 570 eV in DD-r²SCAN and 570 eV in r²SCAN. DD-r²SCAN is a dielectric-dependent global hybrid on r²SCAN, whose 23.2% of exact exchange is the inverse of r²SCAN's optical permittivity. Each relaxed cell was searched for lower electronic states, with an open shell's net spin held. A strained one starts from the unstrained structure and magnetic order, so another form may come lower under strain. Dipoles come from the stress less the perfect supercell's, averaged over the defect's own symmetry. Charged formation energies have Kumagai and Oba's correction, with r²SCAN's static permittivity and its slope in the strain. Their dipoles take the band edge's own slope, in place of the program's estimated offset.", "known_error": "Against measurements, and as a share of their mean size, HSE06 missed the volumes of 12 dopants in Si, Ge, GaAs and diamond by 20% on average, the pressure shifts of 16 levels in Si, Ge, GaAs and InP by 19%, and the traceless dipoles of 6 defects in Si and diamond by 26%, with every clear sign right. Most of those levels' shifts are largely the band's own. No other host was checked, and so no oxide or nitride.", "definitions": "Strain and stress are positive in tension. The conventional cell's a lies along x and its b in the plane of x and y, and tensors are listed as xx, yy, zz, yz, xz and xy. The elastic dipole is minus the formation energy's slope in the strain, with the atoms' chemical potentials fixed. The relaxation volume is that energy's slope in the pressure, where 1 Å³ is 6.24 meV/GPa. It's the crystal's change of volume at a fixed number of sites. An atom's listed neighbours are only its nearest, and may leave out bonds that are over about a tenth longer. A charged defect's values depend on where its electrons go, and have the Fermi level tied to the valence band's top unless they name the conduction band. Where a strain splits either edge, dipoles and slopes take its mean, while the series takes the highest valence state and the lowest conduction one. Under biaxial strain the crystal is a film on the named plane with a free face, and under uniaxial stress a bar along the named direction with free sides, both by linear elasticity. Slopes are for the printed orientation under each equivalent plane or direction. The series takes at each sign the one that lowers the energy most, as if the defect could turn. Each charge is oriented and turned by itself, so the difference of two charges' printed slopes needn't be a level's. The values hold only for the printed form and its copies under the host's symmetry. Any form on an unlike site or along an unlike bond wasn't strained, though it can lie close in energy and have slopes of the other sign.", "notes": ["By the search it can also take the charge +3, +4 and +5, at which it wasn't strained.", "All the methods share a supercell and k-point that needn't have the host's symmetry. Where an unpaired electron has nearly equal orbitals to choose from, that can pick one or turn the dipole.", "At a biaxial strain of -2% in HSE06, the charge +2 may have changed its form, as an atom moved 0.35 Å and its energy is 54 meV lower than the stresses account for."], "host_crystal": {"space_group": "Ia-3", "a_b_c_Å": {"HSE06": [10.139, 10.139, 10.139], "DD-r²SCAN": [10.079, 10.079, 10.079], "r²SCAN": [10.157, 10.157, 10.157]}, "volume_per_atom_Å3": {"HSE06": 13.03, "DD-r²SCAN": 12.8, "r²SCAN": 13.1}, "bulk_modulus_GPa": {"HSE06": 171, "DD-r²SCAN": 186, "r²SCAN": 169}, "elastic_constants_in_HSE06_GPa": {"C11": 260, "C12": 127, "C44": 67}, "band_gap_eV": {"HSE06": 2.64, "DD-r²SCAN": 3.67, "r²SCAN": 1.67}, "gap_under_pressure_meV_per_GPa": {"HSE06": 37.1, "DD-r²SCAN": 35.6, "r²SCAN": 33.7}, "dipole_to_add_per_unit_charge_for_the_conduction_band_in_HSE06_eV": [6.3, 6.3, 6.3, 0.0, 0.0, 0.0]}, "states": [{"charge": 2, "net_spin_μB": 1, "structure_in_HSE06": {"point_group_within_0.04_Å": "1", "in_words": "One N has 1 O at 1.38 Å and 3 In at 2.30 to 2.32 Å, and lies 0.78 Å from a site of O, which in the perfect crystal has 4 neighbours at a mean 2.18 Å. The host's other largest moves are O by 0.92 Å. The largest moments, in μB, are 0.56 on N and 0.26 on O.", "nearest_atoms_Å": ["N 0.00 0.00 0.00", "O 1.02 0.93 -0.05", "In -1.96 0.60 1.04", "In 0.57 0.52 -2.17", "In 0.32 -2.04 1.07"]}, "Bader_charges_and_volumes_in_HSE06": "N -0.57 e and 12.5 Å³; the perfect host's In +1.97 e and 12.1 Å³; the perfect host's O -1.32 e and 13.6 Å³", "elastic_dipole_eV": {"HSE06": [6.4, 5.2, 10.7, 0.3, 0.6, -2.9], "DD-r²SCAN": [6.5, 5.3, 11.0, 0.1, 0.4, -3.0], "r²SCAN": [6.4, 5.1, 10.5, 0.3, 0.6, -2.8]}, "relaxation_volume_Å3": {"HSE06": 6.9, "DD-r²SCAN": 6.5, "r²SCAN": 6.9}, "relaxation_volume_with_the_Fermi_level_at_the_conduction_band_Å3": {"HSE06": 18.8, "DD-r²SCAN": 17.9, "r²SCAN": 17.7}, "slopes_of_the_formation_energy": {"meV_per_%_of_biaxial_strain": {"(0 0 1)": {"HSE06": -11, "DD-r²SCAN": -7, "r²SCAN": -10}, "(0 1 0)": {"HSE06": -120, "DD-r²SCAN": -122, "r²SCAN": -117}, "(1 0 0)": {"HSE06": -96, "DD-r²SCAN": -96, "r²SCAN": -92}}, "meV_per_%_of_strain_under_uniaxial_stress": {"[1 1 0]": {"HSE06": 34, "DD-r²SCAN": 37, "r²SCAN": 34}, "[1 -1 0]": {"HSE06": -42, "DD-r²SCAN": -42, "r²SCAN": -40}, "[1 0 -1]": {"HSE06": -32, "DD-r²SCAN": -37, "r²SCAN": -32}, "[1 0 1]": {"HSE06": -49, "DD-r²SCAN": -47, "r²SCAN": -48}, "[0 1 -1]": {"HSE06": -28, "DD-r²SCAN": -32, "r²SCAN": -27}, "[0 1 1]": {"HSE06": -37, "DD-r²SCAN": -34, "r²SCAN": -36}}}}, {"charge": 0, "net_spin_μB": 1, "structure_in_HSE06": {"point_group_within_0.04_Å": "1", "in_words": "One N has 3 In at 2.13 to 2.19 Å and 1 In at 2.47 Å, and lies 0.18 Å from a site of O, which in the perfect crystal has 4 neighbours at a mean 2.18 Å. The largest moments, in μB, are 0.73 on N.", "nearest_atoms_Å": ["N 0.00 0.00 0.00", "In 0.91 -1.65 -1.00", "In 0.90 1.26 1.54", "In -1.64 1.28 -0.66", "In -1.34 -1.32 1.60"]}, "Bader_charges_and_volumes_in_HSE06": "N -1.18 e and 14.8 Å³", "elastic_dipole_eV": {"HSE06": [1.7, 3.7, 2.7, -1.2, -0.4, 0.8], "DD-r²SCAN": [2.0, 4.1, 2.9, -1.2, -0.4, 0.7], "r²SCAN": [1.5, 3.6, 2.4, -1.0, -0.2, 0.6]}, "relaxation_volume_Å3": {"HSE06": 2.5, "DD-r²SCAN": 2.6, "r²SCAN": 2.4}, "slopes_of_the_formation_energy": {"meV_per_%_of_biaxial_strain": {"(0 0 1)": {"HSE06": -29, "DD-r²SCAN": -32, "r²SCAN": -27}, "(0 1 0)": {"HSE06": -7, "DD-r²SCAN": -6, "r²SCAN": -3}, "(1 0 0)": {"HSE06": -47, "DD-r²SCAN": -50, "r²SCAN": -45}}, "meV_per_%_of_strain_under_uniaxial_stress": {"[1 1 0]": {"HSE06": -20, "DD-r²SCAN": -21, "r²SCAN": -17}, "[1 -1 0], [0 1 1]": {"HSE06": 1, "DD-r²SCAN": -2, "r²SCAN": -2}, "[1 0 -1]": {"HSE06": -7, "DD-r²SCAN": -8, "r²SCAN": -4}, "[1 0 1]": {"HSE06": 2, "DD-r²SCAN": 3, "r²SCAN": 2}, "[0 1 -1]": {"HSE06": -32, "DD-r²SCAN": -33, "r²SCAN": -28}}}}, {"charge": -1, "net_spin_μB": 0, "structure_in_HSE06": {"point_group_within_0.1_Å": "1", "in_words": "One N has 4 In at 2.09 to 2.15 Å, and lies on a site of O, which in the perfect crystal has 4 neighbours at a mean 2.18 Å.", "nearest_atoms_Å": ["N 0.00 0.00 0.00", "In 1.11 0.97 -1.49", "In -1.36 0.98 1.31", "In 0.78 -1.50 1.31", "In -1.37 -1.18 -1.17"]}, "Bader_charges_and_volumes_in_HSE06": "N -1.56 e and 14.8 Å³", "elastic_dipole_eV": {"HSE06": [3.8, 3.6, 3.6, 0.0, 0.3, 0.1], "DD-r²SCAN": [4.0, 3.8, 3.8, -0.1, 0.2, 0.1], "r²SCAN": [3.6, 3.3, 3.3, -0.1, 0.3, 0.1]}, "relaxation_volume_Å3": {"HSE06": 3.4, "DD-r²SCAN": 3.3, "r²SCAN": 3.2}, "relaxation_volume_with_the_Fermi_level_at_the_conduction_band_Å3": {"HSE06": -2.5, "DD-r²SCAN": -2.4, "r²SCAN": -2.2}, "slopes_of_the_formation_energy": {"meV_per_%_of_biaxial_strain": {"(0 0 1), (0 1 0)": {"HSE06": -39, "DD-r²SCAN": -40, "r²SCAN": -36}, "(1 0 0)": {"HSE06": -34, "DD-r²SCAN": -35, "r²SCAN": -31}}, "meV_per_%_of_strain_under_uniaxial_stress": {"[1 1 0]": {"HSE06": -14, "DD-r²SCAN": -15, "r²SCAN": -13}, "[1 -1 0], [0 1 -1]": {"HSE06": -12, "DD-r²SCAN": -13, "r²SCAN": -12}, "[1 0 -1]": {"HSE06": -9, "DD-r²SCAN": -11, "r²SCAN": -8}, "[1 0 1]": {"HSE06": -18, "DD-r²SCAN": -17, "r²SCAN": -16}, "[0 1 1]": {"HSE06": -11, "DD-r²SCAN": -10, "r²SCAN": -9}}}}], "levels": [{"transition": "(+2/0)", "above_the_valence_band_eV": {"HSE06": 1.5, "DD-r²SCAN": 1.83, "r²SCAN": 0.66}, "growth_of_its_distance_from_the_valence_band_meV_per_GPa": {"HSE06": -14, "DD-r²SCAN": -12, "r²SCAN": -14}, "growth_of_its_distance_from_the_conduction_band_meV_per_GPa": {"HSE06": 51, "DD-r²SCAN": 48, "r²SCAN": 48}}, {"transition": "(0/-1)", "above_the_valence_band_eV": {"HSE06": 1.93, "DD-r²SCAN": 2.56, "r²SCAN": 1.28}, "growth_of_its_distance_from_the_valence_band_meV_per_GPa": {"HSE06": 6, "DD-r²SCAN": 5, "r²SCAN": 5}, "growth_of_its_distance_from_the_conduction_band_meV_per_GPa": {"HSE06": 32, "DD-r²SCAN": 31, "r²SCAN": 28}}], "agreement_of_the_methods": "Each of the defect's volumes and slopes has 3 methods. Of the 29 that aren't close to zero, they agree on every sign, and their range is a median 10% of the largest size. They agree on the order of the charges' volumes.", "series_in_HSE06": {"hydrostatic_pressure": {"volume_change_%": [-1.5, 0.0, 1.5], "pressure_GPa": [2.66, 0.0, -2.47], "band_gap_eV": [2.734, 2.637, 2.543], "charge_+2": {"change_in_formation_energy_meV": [111, 0, -112], "the_same_at_the_conduction_band_meV": [304, 0, -301], "mean_distance_from_N_to_its_1_nearest_O_Å": [1.38, 1.38, 1.379]}, "charge_0": {"change_in_formation_energy_meV": [41, 0, -40], "mean_distance_from_N_to_its_3_nearest_In_Å": [2.158, 2.167, 2.176]}, "charge_-1": {"change_in_formation_energy_meV": [55, 0, -55], "mean_distance_from_N_to_its_4_nearest_In_Å": [2.118, 2.128, 2.137]}, "(+2/0)_above_the_valence_band_eV": [1.463, 1.498, 1.534], "(0/-1)_above_the_valence_band_eV": [1.941, 1.926, 1.912]}, "biaxial_strain_on_(0 0 1)_unless_another_is_named": {"strain_%": [-2.0, -1.0, 0.0, 1.0, 2.0], "stress_GPa": [-5.54, -2.7, 0.0, 2.56, 4.99], "volume_change_per_unit_strain": 1.02, "band_gap_eV": [2.72, 2.685, 2.637, 2.558, 2.467], "rise_of_the_valence_top_beyond_its_mean_slope_meV": [38, 15, 0, 13, 33], "charge_+2": {"plane": ["(0 0 1)", "(0 0 1)", null, "(0 1 0)", "(0 1 0)"], "change_in_formation_energy_meV": [6, 38, 0, -99, -195], "the_same_at_the_conduction_band_meV": [171, 133, 0, -258, -536], "mean_distance_from_N_to_its_1_nearest_O_Å": [1.365, 1.38, 1.38, 1.379, 1.378]}, "charge_0": {"plane": ["(0 1 0)", "(0 1 0)", null, "(1 0 0)", "(1 0 0)"], "change_in_formation_energy_meV": [-8, 2, 0, -50, -103], "mean_distance_from_N_to_its_3_nearest_In_Å": [2.159, 2.163, 2.167, 2.174, 2.181]}, "charge_-1": {"plane": ["(1 0 0)", "(1 0 0)", null, "(0 0 1)", "(0 0 1)"], "change_in_formation_energy_meV": [30, 19, 0, -52, -111], "mean_distance_from_N_to_its_4_nearest_In_Å": [2.113, 2.12, 2.128, 2.132, 2.137]}, "(+2/0)_above_the_valence_band_eV": [1.492, 1.48, 1.498, 1.523, 1.544], "(0/-1)_above_the_valence_band_eV": [1.964, 1.944, 1.926, 1.924, 1.918]}, "uniaxial_stress_along_[1 1 0]_unless_another_is_named": {"strain_%": [-1.0, 0.0, 1.0], "stress_GPa": [-1.81, 0.0, 1.74], "volume_change_per_unit_strain": 0.35, "band_gap_eV": [2.654, 2.637, 2.612], "rise_of_the_valence_top_beyond_its_mean_slope_meV": [5, 0, 3], "charge_+2": {"direction": ["[1 1 0]", null, "[1 0 1]"], "change_in_formation_energy_meV": [-24, 0, -46], "the_same_at_the_conduction_band_meV": [9, 0, -97], "mean_distance_from_N_to_its_1_nearest_O_Å": [1.379, 1.38, 1.377]}, "charge_0": {"direction": ["[1 0 1]", null, "[0 1 -1]"], "change_in_formation_energy_meV": [-2, 0, -33], "mean_distance_from_N_to_its_3_nearest_In_Å": [2.164, 2.167, 2.163]}, "charge_-1": {"direction": ["[1 0 -1]", null, "[1 0 1]"], "change_in_formation_energy_meV": [4, 0, -22], "mean_distance_from_N_to_its_4_nearest_In_Å": [2.124, 2.128, 2.128]}, "(+2/0)_above_the_valence_band_eV": [1.51, 1.498, 1.505], "(0/-1)_above_the_valence_band_eV": [1.933, 1.926, 1.938]}}, "run_times": ["HSE06 relaxation and search for lower states of the perfect supercell, in the DFT code (160 atoms): 33 s on one H200.", "HSE06 relaxation and search for lower states, in the DFT code, 4 runs (160 atoms): 36 to 50 s each on one H200.", "HSE06 relaxations and searches for lower states under strain of the perfect supercell, in the DFT code (160 atoms): 53 s on one H100.", "HSE06 relaxations and searches for lower states under strain of the perfect supercell, in the DFT code, 7 runs (160 atoms): 51 to 116 s each on one H200.", "HSE06 relaxations and searches for lower states under strain, in the DFT code, 2 runs (160 atoms): 196 to 296 s each on one H200.", "HSE06 relaxations and searches for lower states under strain, in the DFT code (160 atoms): 282 s on one H100.", "DD-r²SCAN relaxation and search for lower states of the perfect supercell, in the DFT code (160 atoms): 50 s on one H100.", "DD-r²SCAN relaxation and search for lower states, in the DFT code, 3 runs (160 atoms): 41 to 63 s each on one H200.", "r²SCAN relaxation and search for lower states of the perfect supercell, in the DFT code (160 atoms): 91 s on 16 vCPUs (AMD EPYC).", "r²SCAN relaxation and search for lower states, in the DFT code, 3 runs (160 atoms): 76 to 154 s each on 16 vCPUs (AMD EPYC)."]}